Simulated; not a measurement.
{"property": "ideal tensile strength", "host": "CeO2", "host_structure": "fluorite-type", "load": "tension along [1 0 0]", "series": ["Ideal strengths of fluorite-type CeO2", "The ideal strength of fluorite-type crystals in tension along [1 0 0]"], "definition": "The crystal is stretched along [1 0 0], which is z, with its atoms and the other five stresses relaxed. The x axis is along [0 1 0]. The ideal strength is the first peak of the true stress against the engineering strain, along a path that keeps the cell's periodicity and the symmetry that the load leaves. It is an upper bound for a crystal with no defects, and real ones usually fail far below it.", "method": "r²SCAN, PBEsol and RPBE each relaxed the crystal and followed its own path, in VASP 6.6.1 (a patched build), in a cell of 3 atoms with 512 k-points and Gaussian smearing of 0.07 eV. All values are from plane waves to 600 eV and the PAW datasets Ce_GW and O_GW_new. Stresses were corrected for the basis's Pulay stress. An optimiser of ours relaxed whatever the load's symmetry leaves free, until what was left should change the stress by about 1% or 0.02 GPa, though a point, even the peak, can be some 6% high where the crystal is about to give way. The highest point was then nudged, within that symmetry, and relaxed again more tightly. A fall of under 2% or 0.03 GPa isn't counted as a peak. The peak is the highest calculated point, so its strain can be off by half a step, and its stress can be about 2% low. HSE06 is a single point at r²SCAN's peak, on 125 k-points. Its stress is the slope of its energy along that path, with r²SCAN's change to the finer mesh added, so it only estimates its own peak. The runs had no spin. r²SCAN's path was tested near its highest stress, and further back if it was unstable there. The test took the phonons by finite displacements (Phonopy), at the 8 wavevectors of a supercell of 24 atoms with 27 k-points, and long waves in every direction from the elastic constants under that stress. It misses instabilities at other wavevectors, and any that has healed by that strain. Wavevectors are in the conventional cell's reciprocal vectors. A long wave's stiffness isn't given where a phonon at Γ is imaginary. Gaps are those on the k-mesh. There is no spin–orbit coupling, zero-point motion or temperature.", "known_errors": "On the cases calculated so far, the main method missed its check against published measurements, most of them taken from abstracts or at second hand: the limit in tension should be at least the strength of the best whiskers, nanowires and sheets, and was 2.4 times that at the median of 31 axes. But it was over 10% below in 5, mostly fcc metals along [1 1 0], whose measurements are themselves doubtful. Over all, the order was right in 84% of the pairs whose measurements differ by over 30%. In a sample of cases, a finer k-mesh with less smearing moved most peaks by under 1%, but several metals' by up to 7%. Where a curve pauses, the mesh can also decide whether that pause counts as the first peak, and so change the value severalfold. Single points in a second code, our DFT code, on the same structures gave most peak stresses within 2%, and all over 1 GPa within 6%. Where PBEsol's peak was estimated in the same way as HSE06's, as a test, it missed that functional's own by 1% at the median, but by over 10% in a few cases.", "doubts": ["Some of these results are doubtful; see the notes after them."], "peak_stress_GPa": {"r2SCAN": 77.2, "PBEsol": 76.4, "RPBE": 63.7, "HSE06": 88.8}, "agreement": "The methods span 25.1 GPa, or 33% of their mean size.", "strain_at_the_peak_percent": {"r2SCAN": 47.5, "PBEsol": 47.5, "RPBE": 45.0}, "how_the_path_ends": {"r2SCAN, PBEsol and RPBE": "The stress passes through a smooth peak."}, "earlier_instability": "In r²SCAN the path becomes unstable at about 5.7% strain and 16.8 GPa, which is 22% of its highest stress, by a soft phonon at q = (1, 0, 0). Beyond that the crystal would leave this path. It may fail there, or turn into a less symmetric form that carries more, which wasn't followed.", "peak_stress_over_modulus_under_this_load_r2SCAN": 0.246, "unstrained_crystal": {"space_group": "Fm-3m (225)", "conventional_cell_to_which_the_indices_refer": {"r2SCAN": {"a_ang": 5.44}, "PBEsol": {"a_ang": 5.401}, "RPBE": {"a_ang": 5.509}}, "modulus_under_this_load_from_the_elastic_constants_r2SCAN_GPa": 314, "the_same_from_a_parabola_through_the_path's_first_three_points_r2SCAN_GPa": 312, "structure_r2SCAN": {"cell_ang": [[2.72, 2.72, 0.0], [0.0, 2.72, 2.72], [2.72, 0.0, 2.72]], "atoms_ang": ["Ce 0.000 0.000 0.000", "O 1.360 1.360 1.360", "O 4.080 4.080 4.080"]}}, "path_r2SCAN": {"columns": ["strain_percent", "stress_GPa", "energy_meV_per_atom", "volume_change_percent", "strain_along_x_percent", "strain_along_y_percent", "the_O–O_bond_that_stretches_most_ang", "gap_eV"], "rows": ["0.0 | 0.01 | 0.0 | 0.0 | 0.0 | 0.0 | 2.72 | 2.16", "1.0 | 3.11 | 1.3 | 0.6 | -0.2 | -0.2 | 2.747 | 2.13", "2.5 | 7.65 | 8.0 | 1.4 | -0.6 | -0.6 | 2.788 | 2.08", "5.0 | 15.0 | 31.4 | 2.8 | -1.1 | -1.1 | 2.856 | 2.0", "7.5 | 22.0 | 69.1 | 4.3 | -1.5 | -1.5 | 2.924 | 1.91", "10.0 | 28.6 | 120.3 | 5.8 | -1.9 | -1.9 | 2.992 | 1.78", "12.5 | 35.0 | 184.3 | 7.5 | -2.3 | -2.3 | 3.06 | 1.62", "15.0 | 41.0 | 260.1 | 9.1 | -2.6 | -2.6 | 3.128 | 1.46", "17.5 | 46.6 | 346.9 | 10.9 | -2.8 | -2.8 | 3.196 | 1.26", "20.0 | 51.7 | 443.9 | 12.8 | -3.0 | -3.0 | 3.264 | 1.06", "22.5 | 56.4 | 550.2 | 14.8 | -3.2 | -3.2 | 3.332 | 0.88", "25.0 | 60.7 | 665.0 | 16.9 | -3.3 | -3.3 | 3.4 | 0.7", "27.5 | 64.4 | 787.4 | 19.0 | -3.4 | -3.4 | 3.468 | 0.54", "30.0 | 67.7 | 916.5 | 21.2 | -3.4 | -3.4 | 3.536 | 0.4", "32.5 | 70.5 | 1051.5 | 23.6 | -3.4 | -3.4 | 3.604 | 0.26", "35.0 | 72.8 | 1191.5 | 26.1 | -3.4 | -3.4 | 3.672 | 0.15", "37.5 | 74.4 | 1335.6 | 28.6 | -3.3 | -3.3 | 3.74 | 0.06", "40.0 | 75.6 | 1482.7 | 31.4 | -3.1 | -3.1 | 3.808 | 0.0", "42.5 | 76.6 | 1632.4 | 34.1 | -3.0 | -3.0 | 3.876 | 0.0", "45.0 | 77.1 | 1784.1 | 36.9 | -2.8 | -2.8 | 3.944 | 0.0", "47.5 | 77.2 | 1937.1 | 39.8 | -2.6 | -2.6 | 4.012 | 0.0", "50.0 | 77.0 | 2090.6 | 42.9 | -2.4 | -2.4 | 4.08 | 0.0", "52.5 | 76.6 | 2244.1 | 45.8 | -2.2 | -2.2 | 4.148 | 0.0", "55.0 | 76.1 | 2397.0 | 48.5 | -2.1 | -2.1 | 4.216 | 0.0", "57.5 | 75.2 | 2549.1 | 51.3 | -2.0 | -2.0 | 4.284 | 0.0"]}, "tests_of_stability_r2SCAN": {"columns": ["strain_percent", "lowest_phonon", "stiffness_of_the_softest_long_wave_GPa"], "rows": ["5.0 | 1.75 THz at q = (1, 0, 0) | 32.1", "7.5 | 2.91i THz at q = (1, 0, 0) | 20.0", "10.0 | 4.56i THz at q = (1, 0, 0) | 7.8", "15.0 | 6.87i THz at q = (1, 0, 0) | -16.2", "25.0 | 10.07i THz at q = (1, 0, 0) | –", "37.5 | 12.49i THz at q = (1, 0, 0) | –"]}, "path_PBEsol_strain_percent_and_stress_GPa": "0.0 0.01; 1.0 3.03; 2.5 7.44; 5.0 14.6; 7.5 21.4; 10.0 27.9; 12.5 34.1; 15.0 40.0; 17.5 45.5; 20.0 50.6; 22.5 55.3; 25.0 59.5; 27.5 63.3; 30.0 66.6; 32.5 69.4; 35.0 71.6; 37.5 73.3; 40.0 74.7; 42.5 75.7; 45.0 76.2; 47.5 76.4; 50.0 76.2; 52.5 75.5; 55.0 74.9; 57.5 73.8", "path_RPBE_strain_percent_and_stress_GPa": "0.0 -0.02; 1.0 2.74; 2.5 6.75; 5.0 13.2; 7.5 19.3; 10.0 25.0; 12.5 30.5; 15.0 35.6; 17.5 40.3; 20.0 44.5; 22.5 48.4; 25.0 51.8; 27.5 54.8; 30.0 57.3; 32.5 59.4; 35.0 60.9; 37.5 62.1; 40.0 63.2; 42.5 63.6; 45.0 63.7; 47.5 63.5; 50.0 63.4; 52.5 63.0; 55.0 62.3", "at_the_highest_stress_r2SCAN": {"space_group": "I4/mmm (139)", "stresses_xx_yy_zz_yz_xz_xy_GPa_tension_positive": [-0.01, -0.01, 77.2, 0.0, 0.0, 0.0], "bonds_in_the_cell_with_their_lengths_unstrained_and_here_ang": ["2 O–O: 2.72 to 4.01", "8 Ce–O: 2.36 to 2.74", "4 O–O: 2.72 to 2.65"], "structure": {"cell_ang": [[2.648, 2.648, 0.0], [0.0, 2.648, 4.012], [2.648, 0.0, 4.012]], "atoms_ang": ["Ce 0.000 0.000 0.000", "O 1.324 1.324 2.006", "O 3.973 3.973 6.018"]}}, "gaps_there_on_HSE06's_mesh_eV": {"HSE06": 0.44, "r2SCAN": 0.0}, "notes_on_the_results": {"doubts": ["At the highest stress, r²SCAN has a state with moments of up to 0.9 μB that is 70.6 meV an atom lower. On the same structure its stress is about 67.1 GPa, against 77.2 without spin."]}, "run_times": ["r²SCAN relaxation of the crystal, in VASP (3 atoms): 146 s on 16 vCPUs (AMD EPYC).", "r²SCAN relaxations along the path, in VASP (3 atoms): 1,161 s on 16 vCPUs (AMD EPYC).", "r²SCAN single point at the peak, and a trial of moments, in VASP (3 atoms): 289 s on 16 vCPUs (AMD EPYC).", "HSE06 single point at the peak, in VASP (3 atoms): 1,006 s on 32 vCPUs (AMD EPYC).", "r²SCAN single point at the peak, in VASP (3 atoms): 41 s on 16 vCPUs (AMD EPYC).", "r²SCAN phonons and stiffness of the unstrained crystal, in VASP (24 atoms): 710 s on 32 vCPUs (AMD EPYC).", "r²SCAN phonons and stiffness of the strained crystal, in VASP, 6 runs (24 atoms): 746 to 3,524 s each on 32 vCPUs (AMD EPYC, Intel Xeon).", "PBEsol relaxation of the crystal, in VASP (3 atoms): 25 s on 16 vCPUs (AMD EPYC).", "PBEsol relaxations along the path, in VASP (3 atoms): 355 s on 16 vCPUs (AMD EPYC).", "RPBE relaxation of the crystal, in VASP (3 atoms): 27 s on 16 vCPUs (AMD EPYC).", "RPBE relaxations along the path, in VASP (3 atoms): 269 s on 16 vCPUs (AMD EPYC)."]}